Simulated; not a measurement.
{"material": "amorphous Si₅₅Al₄₅ oxide", "family": "silicate, aluminate and oxynitride glasses", "design": {"Al": 45, "Mg": 0, "Sr": 0, "La": 0, "Y": 0, "Sc": 0, "Ta": 0, "Ti": 0, "nitrogen": 0}, "nominal_atomic_percent": {"Si": 19.82, "Al": 16.22, "O": 63.96}, "method": "One small cell of this glass, which a learned potential quenched from the melt. r²SCAN in the DFT code relaxed the atoms without spin, in a cell whose volume the potential had set, and HSE06 was run on the result. A gap lies between a cell's highest filled and lowest empty levels at Γ, so tail and defect states count. The formation energy is from the elements' crystals and O₂ and N₂ molecules, with no correction. The quench is many orders of magnitude faster than any real melt's, and the glass has no hydrogen or pores, so a deposited film may be denser or lighter. This composition may crystallise or unmix when it is really melted.", "check_against_measurements": "None of these values has been checked against measurements.", "atoms_in_the_cell": {"Al": 14, "O": 53, "Si": 16}, "shows_crystalline_order": false, "formation_energy_ev_per_atom": -2.994, "r2scan_gap_ev": 4.567, "hse06_gap_ev": 5.67, "relaxation": {"converged": true, "steps": 6, "energy_change_ev": -0.074, "largest_force_left_ev_per_angstrom": 0.029}, "structure_from_the_learned_potential": {"cubic_cell_side_angstrom": 10.45, "positions_angstrom": {"Al": [[1.649, 5.665, 1.294], [0.353, 10.33, 4.784], [3.839, 9.178, 7.696], [1.227, 8.875, 2.072], [9.59, 0.058, 10.314], [2.254, 6.892, 8.614], [2.571, 1.139, 6.939], [3.99, 4.193, 8.858], [6.379, 9.769, 6.635], [0.72, 1.486, 1.574], [8.67, 8.74, 5.324], [6.734, 0.18, 0.469], [4.821, 3.214, 6.138], [2.748, 1.777, 4.303]], "O": [[5.749, 9.031, 8.244], [2.275, 2.202, 1.793], [10.238, 9.32, 6.174], [4.723, 8.626, 3.371], [3.762, 1.879, 5.78], [7.167, 7.109, 9.302], [5.036, 7.571, 0.457], [3.783, 3.336, 10.365], [2.269, 5.026, 8.499], [9.99, 1.691, 2.872], [5.047, 2.973, 7.952], [6.445, 0.979, 7.076], [2.986, 4.811, 1.95], [8.286, 0.342, 1.414], [8.998, 10.291, 4.23], [1.452, 1.09, 5.372], [2.007, 2.531, 7.86], [7.135, 1.56, 3.336], [3.388, 7.261, 7.228], [8.855, 5.961, 2.125], [9.282, 7.473, 4.266], [5.036, 6.834, 5.223], [0.287, 5.238, 3.861], [6.163, 1.285, 9.727], [4.037, 0.561, 8.072], [0.834, 4.411, 6.31], [4.928, 5.632, 9.15], [10.211, 1.935, 0.097], [7.939, 8.806, 7.187], [0.725, 7.103, 2.149], [3.21, 8.588, 9.264], [7.87, 9.612, 9.844], [4.142, 4.764, 6.616], [6.574, 5.574, 0.842], [6.842, 8.895, 5.019], [10.281, 3.842, 8.682], [0.569, 4.493, 0.654], [4.839, 2.899, 2.385], [3.02, 8.97, 1.514], [2.487, 6.014, 5.023], [0.482, 10.148, 1.065], [0.785, 7.676, 8.123], [4.667, 9.333, 6.014], [8.524, 3.975, 0.307], [5.874, 3.342, 4.806], [2.242, 3.455, 4.224], [2.394, 6.782, 0.093], [2.082, 9.845, 7.294], [3.552, 0.549, 3.324], [5.369, 10.209, 1.416], [7.286, 3.98, 2.695], [1.19, 9.423, 3.64], [10.284, 10.085, 8.769]], "Si": [[7.846, 4.867, 1.495], [7.278, 8.587, 8.686], [5.284, 8.366, 4.828], [1.205, 3.914, 7.808], [1.492, 4.716, 4.836], [8.573, 0.886, 2.982], [4.225, 9.868, 2.461], [3.476, 3.322, 1.497], [5.444, 1.401, 8.308], [5.915, 6.414, 10.115], [3.755, 6.206, 6.021], [9.945, 6.492, 3.198], [6.21, 2.943, 3.3], [10.018, 3.579, 10.266], [0.579, 9.209, 7.653], [3.517, 7.995, 0.253]]}}, "structure_relaxed_by_dft": {"cubic_cell_side_angstrom": 10.45, "positions_angstrom": {"Al": [[1.655, 5.64, 1.306], [0.362, 10.346, 4.783], [3.84, 9.183, 7.707], [1.207, 8.869, 2.07], [9.588, 0.071, 10.299], [2.248, 6.892, 8.615], [2.584, 1.162, 6.948], [3.991, 4.187, 8.821], [6.372, 9.767, 6.642], [0.723, 1.485, 1.563], [8.68, 8.744, 5.327], [6.724, 0.192, 0.469], [4.838, 3.221, 6.135], [2.751, 1.79, 4.321]], "O": [[5.745, 9.036, 8.249], [2.28, 2.198, 1.773], [10.253, 9.315, 6.168], [4.748, 8.627, 3.377], [3.777, 1.882, 5.78], [7.159, 7.109, 9.31], [5.03, 7.556, 0.462], [3.774, 3.343, 10.335], [2.252, 5.044, 8.501], [9.992, 1.679, 2.866], [5.079, 2.968, 7.937], [6.459, 0.974, 7.073], [3.009, 4.805, 1.941], [8.272, 0.371, 1.414], [8.997, 10.297, 4.235], [1.453, 1.102, 5.38], [2.033, 2.562, 7.86], [7.116, 1.542, 3.356], [3.38, 7.267, 7.224], [8.853, 5.95, 2.132], [9.284, 7.476, 4.266], [5.028, 6.825, 5.233], [0.292, 5.225, 3.851], [6.164, 1.295, 9.731], [4.048, 0.567, 8.079], [0.824, 4.416, 6.31], [4.916, 5.633, 9.157], [10.199, 1.934, 0.092], [7.939, 8.811, 7.203], [0.716, 7.096, 2.155], [3.205, 8.581, 9.271], [7.862, 9.613, 9.84], [4.119, 4.756, 6.638], [6.564, 5.558, 0.846], [6.841, 8.883, 5.045], [10.279, 3.843, 8.674], [0.59, 4.462, 0.659], [4.85, 2.879, 2.351], [3.016, 8.953, 1.533], [2.483, 6.013, 5.033], [0.466, 10.134, 1.053], [0.776, 7.688, 8.141], [4.67, 9.334, 6.017], [8.533, 3.984, 0.29], [5.859, 3.384, 4.779], [2.251, 3.461, 4.244], [2.378, 6.787, 0.106], [2.084, 9.854, 7.286], [3.559, 0.537, 3.352], [5.354, 10.216, 1.415], [7.312, 3.936, 2.666], [1.186, 9.441, 3.627], [10.277, 10.105, 8.754]], "Si": [[7.851, 4.855, 1.483], [7.264, 8.586, 8.687], [5.283, 8.359, 4.84], [1.202, 3.928, 7.801], [1.49, 4.715, 4.844], [8.568, 0.902, 2.987], [4.225, 9.869, 2.476], [3.485, 3.318, 1.467], [5.467, 1.402, 8.3], [5.91, 6.402, 10.118], [3.747, 6.199, 6.029], [9.94, 6.475, 3.211], [6.202, 2.94, 3.288], [10.022, 3.579, 10.252], [0.589, 9.215, 7.655], [3.509, 7.986, 0.261]]}}, "run_times": ["a learned potential's quench at 7 K/ps in LAMMPS, 4 melts to a run, 4 runs (397 to 402 atoms): 3,288 to 3,925 s each on 4 vCPUs (AMD EPYC).", "a learned potential's quench of 6 small cells in LAMMPS (78 atoms): 191 s on 4 vCPUs (Intel Xeon).", "r²SCAN relaxation, 6 runs (78 to 83 atoms): 31 to 54 s each on 16 vCPUs (AMD EPYC, Intel Xeon).", "r²SCAN single point, 6 runs (78 to 83 atoms): 5 to 22 s each on 16 vCPUs (AMD EPYC, Intel Xeon).", "HSE06 single point, 6 runs (78 to 83 atoms): 13 to 36 s each on 16 vCPUs (AMD EPYC, Intel Xeon)."]}